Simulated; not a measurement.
{"material": "P4/ncc Sr₃SiO₅(100) on P-3m1 La₂O₃(0001)", "family": "junctions of semiconductors and insulators", "design": {"substrate": "La2O3", "film": "Sr3SiO5", "fit": 1}, "method": "One abrupt interface between two stoichiometric slabs in vacuum, at 0 K, with the film strained to the substrate. Indices are on the axes of each space group's standard setting. Each crystal was relaxed beforehand in r²SCAN+rVV10 in VASP. The learned potential PET-MAD ranked its faces and endings, and with D3 chose the arrangement, and but for magnetic metals and some other magnets set the film's thinning and inner displacements and each slab's far face, which DFT holds as they are. r²SCAN+rVV10 in our DFT code (PAW, 480 eV, dipole correction) relaxed up to 6 Å on each side of the interface, and the same atoms of each slab alone, for up to three pairs of endings. The values are those of the pair with the highest work of separation less the cost of its two cuts, which is the potential's less what the bare slabs gain in DFT. Band edges are those of the unstrained bulk crystals in HSE06, plus any spin–orbit shift from r²SCAN in VASP, lined up by the atoms' potentials in each slab's middle, and followed to the interface along any field there.", "check_against_measurements": {"summary": "The valence offsets were compared with published measurements on 103 pairs, whatever face was measured, and the conduction offsets on 40, many of them derived from measured gaps. They were 0.91 and 0.93 eV off (root mean square). Half of the valence offsets were within 0.38 eV, but 19 missed by over 1 eV, and the worst by 3.9 eV. Sorted afterwards, those with a face that is said to be made neutral by a partly filled plane, or with a warning of a field, did no better than predicting no change, and those with a gap of over 6 eV were about 1.2 eV off. The work and the dipole are unchecked. About a fifth of the library was added after this comparison: most of its magnets, ordered alloys and semimetals, every crystal of over 24 atoms, and those with Pr, Nd or a noble gas.", "properties": {"valence offset": {"bar": "missed, with a mean error in a change of 0.92 eV, against a bar of 0.35 and 1.76 for predicting no change", "least_change_taken_as_resolved": "0.95 eV"}, "conduction offset": {"bar": "missed, with a mean error in a change of 0.70 eV, against a bar of 0.35 and 1.42 for predicting no change", "least_change_taken_as_resolved": "0.95 eV"}}}, "warnings": ["Only those faces of Sr₃SiO₅ that have small cells were tried, so it may have one of lower energy.", "Nothing tests how far the two crystals would react in time, or whether this interface could be grown. Other faces, endings or oxygen contents can give very different values."], "substrate": {"formula": "La2O3", "space_group": "P-3m1", "lattice_lengths_A": [3.924, 3.924, 6.077], "face": "(0001)", "cells_in_the_ending": 1, "outer_planes_before_relaxing": "O, La at 0.7 Å, O at 2.1 Å", "on_the_relaxed_bare_face": "each element's outermost atom lies at a depth of 0.0 Å for O and 0.6 Å for La", "hse06_gap_eV": 5.27, "r2scan_rvv10_gap_without_spin_orbit_coupling_eV": 4.18, "spin_orbit_coupling_included": true, "bare_ionisation_energy_eV": 6.37, "bare_electron_affinity_eV": 1.09}, "film": {"formula": "Sr3SiO5", "space_group": "P4/ncc", "lattice_lengths_A": [6.902, 6.902, 10.787], "face": "(100)", "cells_in_the_ending": 1, "outer_planes_before_relaxing": "Sr₂O₂, O₂ at 0.6 Å, Sr₂Si₂O₂ at 1.3 Å, O₂ at 2.0 Å", "on_the_relaxed_bare_face": "each element's outermost atom lies at a depth of 0.0 Å for Sr, 0.4 Å for O and 1.2 Å for Si", "note": "The lattice lengths are the unstrained crystal's, and the bare levels the strained film's.", "hse06_gap_eV": 5.61, "r2scan_rvv10_gap_without_spin_orbit_coupling_eV": 4.64, "spin_orbit_coupling_included": true, "bare_ionisation_energy_eV": 4.25, "bare_electron_affinity_eV": -1.36}, "fit": "2 cells of Sr₃SiO₅(100) on 11 of La₂O₃(0001), with [001] along [5-4-10], in 146.7 Å² and 381 atoms; the film is strained by +3.4% and −4.7% in the plane and +1.7% along its normal", "values": {"valence_offset_eV": 0.71, "conduction_offset_eV": 1.05, "work_of_separation_J_per_m2": 0.88, "shortest_distance_across_A": 2.36, "interface_dipole_eV": -1.41, "alignment": "staggered (type II), with the lower conduction edge in La₂O₃ and the higher valence edge in Sr₃SiO₅"}, "standard_errors": {}, "definitions": {"valence_offset_eV": "The film's valence edge less the substrate's.", "conduction_offset_eV": "The film's conduction edge less the substrate's.", "work_of_separation_J_per_m2": "The energy to part the interface into two relaxed slabs, with the film still strained.", "shortest_distance_across_A": "The shortest distance between an atom of the substrate and one of the film.", "interface_dipole_eV": "How far joining raises the film's levels against the substrate's, from where a common vacuum level puts them."}, "search": ["the learned potential PET-MAD, with D3's dispersion, relaxed 48 placings of 3 pairs of endings, and has a work of separation of 1.03 J/m² for this one", "La₂O₃ ends, before relaxing and in one cell of its face, in O, La at 0.7 Å, O at 2.1 Å", "Sr₃SiO₅ ends, before relaxing and in one cell of its face, in Sr₂O₂, O₂ at 0.6 Å, Sr₂Si₂O₂ at 1.3 Å, O₂ at 2.0 Å"], "other_endings": ["in the same DFT with Sr₃SiO₅ ending in Sr, SrO₂ at 1.0 Å, O₂ at 1.4 Å, Sr₂Si₂O₂ at 2.2 Å (the cut goes through a plane of Sr₂O₂, and leaves it partly filled, with Sr), which ranks 0.18 J/m² behind: valence offset +0.65 eV, conduction offset +0.99 eV, dipole −1.83 eV and work of separation 0.79 J/m², with a bare ionisation energy of 3.89 eV for Sr₃SiO₅ and O–La nearest across (its joined cell's furthest atom, of La, moved 2.09 Å; less sure, for states deep in a bare slab's gap, a rearranged joined cell and a rearranged bare slab)", "in the same DFT with Sr₃SiO₅ ending in Sr₂, O₂ at 1.1 Å, O₂ at 1.4 Å, Sr₂Si₂O₂ at 2.2 Å, which ranks 0.38 J/m² behind: valence offset +1.39 eV, conduction offset +1.73 eV, dipole −2.26 eV and work of separation 0.62 J/m², with a bare ionisation energy of 2.72 eV for Sr₃SiO₅ and O–La nearest across (its joined cell's furthest atom, of Sr, moved 1.73 Å; less sure, for states deep in a bare slab's gap and a rearranged joined cell)"], "bonding": "shortest distance across 2.36 Å (Sr–O, the film's atom first); contacts within 1.17 times their covalent radii and 0.7 Å of both atoms' shortest: Sr–O 6.1 per nm² at 2.36–2.83 Å, O–La 4.8 per nm² at 2.39–2.77 Å", "structure": {"cell_A": [[-1.962, 10.195, 0.0], [-13.734, -3.398, 0.0], [0.0, 0.0, 51.84]], "symbols": "O La O La O O La O La O O La O La O O La O La O O La O La O O La O La O O La O La O O La O La O O La O La O O La O La O O La O La O O La O La O O La O La O O La O La O O La O La O O La O La O O La O La O O La O La O O La O La O O La O La O O La O La O O La O La O O La O La O O La O La O O La O La O O La O La O O La O La O O La O La O O La O La O O La O La O O La O La O O La O La O O La O La O Sr Sr O O O O Sr Sr Si Si O O O O O O Sr Sr Sr Sr O O O O Sr Sr Si Si O O O O O O Sr Sr Sr Sr O O O O Sr Sr Si Si O O O O O O Sr Sr Sr Sr O O O O Sr Sr Si Si O O O O O O Sr Sr Sr Sr O O O O Sr Sr Si Si O O O O O O Sr Sr Sr Sr O O O O Sr Sr Si Si O O O O O O Sr Sr Sr Sr O O O O Sr Sr Si Si O O O O O O Sr Sr Sr Sr O O O O Sr Sr Si Si O O O O O O Sr Sr Sr Sr O O O O Sr Sr Si Si O O O O O O Sr Sr Sr Sr O O O O Sr Sr Si Si O O O O O O Sr Sr Sr Sr O O O O Sr Sr Si Si O O O O O O Sr Sr Sr Sr O O O O Sr Sr Si Si O O O O O O Sr Sr", "substrate_atoms": 165, "positions_from_the_learned_potential_A": [[-11.77, 2.26, 6.75], [-9.81, 1.13, 7.38], [-11.77, 0.01, 8.91], [-11.78, 2.26, 10.4], [-9.81, 1.13, 11.08], [-11.77, 2.27, 12.84], [-9.81, 1.13, 13.5], [-11.77, -0.0, 14.99], [-11.77, 2.27, 16.48], [-9.81, 1.13, 17.14], [-11.7, 2.32, 18.92], [-9.81, 1.13, 19.61], [-11.84, -0.07, 21.08], [-11.97, 2.42, 22.89], [-9.86, 1.19, 23.1], [-13.74, 5.66, 6.75], [-11.78, 4.53, 7.38], [-13.73, 3.4, 8.91], [-13.74, 5.66, 10.4], [-11.77, 4.53, 11.08], [-13.73, 5.66, 12.84], [-11.77, 4.53, 13.5], [-13.73, 3.4, 14.99], [-13.73, 5.66, 16.48], [-11.77, 4.53, 17.14], [-13.79, 5.63, 19.07], [-11.74, 4.52, 19.6], [-13.64, 3.32, 21.16], [-13.85, 5.76, 22.08], [-12.01, 4.83, 23.22], [-7.85, 2.26, 6.75], [-5.89, 1.13, 7.38], [-7.85, 0.01, 8.91], [-7.85, 2.26, 10.4], [-5.88, 1.13, 11.08], [-7.85, 2.27, 12.84], [-5.89, 1.13, 13.5], [-7.85, -0.0, 14.99], [-7.85, 2.27, 16.48], [-5.89, 1.13, 17.14], [-7.87, 2.3, 18.93], [-5.91, 1.15, 19.55], [-7.85, 0.19, 20.95], [-7.81, 2.17, 22.44], [-6.28, 0.64, 23.51], [-9.81, 5.66, 6.75], [-7.85, 4.53, 7.38], [-9.81, 3.4, 8.91], [-9.81, 5.66, 10.4], [-7.85, 4.53, 11.08], [-9.81, 5.66, 12.84], [-7.85, 4.53, 13.5], [-9.81, 3.4, 14.99], [-9.81, 5.66, 16.48], [-7.85, 4.53, 17.14], [-9.84, 5.71, 18.95], [-7.86, 4.58, 19.6], [-9.74, 3.69, 21.27], [-9.7, 5.49, 22.94], [-7.74, 4.34, 23.61], [-9.81, -1.14, 6.75], [-9.81, 7.92, 7.38], [-11.77, 6.8, 8.91], [-9.81, -1.13, 10.4], [-9.81, 7.93, 11.08], [-9.81, -1.13, 12.84], [-9.81, 7.93, 13.5], [-11.77, 6.8, 14.99], [-9.81, -1.13, 16.48], [-9.81, 7.93, 17.14], [-9.8, -1.07, 18.87], [-9.95, 7.94, 19.69], [-12.06, 7.09, 20.97], [-9.88, -1.25, 22.77], [-9.76, 7.77, 22.4], [-3.93, 2.26, 6.75], [-1.96, 1.13, 7.38], [-3.92, 0.01, 8.91], [-3.93, 2.26, 10.4], [-1.96, 1.13, 11.08], [-3.92, 2.27, 12.84], [-1.96, 1.13, 13.5], [-3.92, -0.0, 14.99], [-3.92, 2.27, 16.48], [-1.96, 1.13, 17.14], [-3.95, 2.24, 18.9], [-1.96, 1.19, 19.59], [-3.9, 0.22, 21.36], [-4.18, 1.99, 22.98], [-1.86, 1.58, 23.42], [-5.89, 5.66, 6.75], [-3.93, 4.53, 7.38], [-5.88, 3.4, 8.91], [-5.89, 5.66, 10.4], [-3.92, 4.53, 11.08], [-5.89, 5.66, 12.84], [-3.92, 4.53, 13.5], [-5.89, 3.4, 14.99], [-5.89, 5.66, 16.48], [-3.92, 4.53, 17.14], [-5.83, 5.57, 18.88], [-3.83, 4.47, 19.61], [-5.96, 3.17, 21.28], [-5.79, 5.46, 22.73], [-3.75, 4.24, 23.1], [-5.89, -1.14, 6.75], [-5.89, 7.92, 7.38], [-7.85, 6.8, 8.91], [-5.89, -1.13, 10.4], [-5.88, 7.93, 11.08], [-5.89, -1.13, 12.84], [-5.89, 7.93, 13.5], [-7.85, 6.8, 14.99], [-5.89, -1.13, 16.48], [-5.89, 7.93, 17.14], [-5.85, -1.23, 19.24], [-5.8, 7.74, 19.63], [-7.46, 6.43, 21.19], [-5.83, -1.27, 22.22], [-5.82, 7.93, 23.1], [-13.74, -1.14, 6.75], [-11.78, -2.27, 7.38], [-13.73, -3.39, 8.91], [-13.74, -1.13, 10.4], [-11.77, -2.26, 11.08], [-13.73, -1.13, 12.84], [-11.77, -2.27, 13.5], [0.0, 0.0, 14.99], [-13.73, -1.13, 16.48], [-11.77, -2.27, 17.14], [-13.75, -1.11, 18.83], [-11.79, -2.17, 19.5], [-0.14, 0.28, 21.13], [-13.7, -0.99, 22.41], [-11.88, -2.44, 23.45], [-1.96, 5.66, 6.75], [-13.74, 1.13, 7.38], [-1.96, 3.4, 8.91], [-1.96, 5.66, 10.4], [-13.73, 1.13, 11.08], [-1.96, 5.66, 12.84], [-13.73, 1.13, 13.5], [-1.96, 3.4, 14.99], [-1.96, 5.66, 16.48], [-13.73, 1.13, 17.14], [-1.96, 5.69, 18.87], [-13.72, 1.16, 19.56], [-1.71, 3.44, 20.84], [-2.09, 5.83, 22.61], [-13.93, 1.21, 23.43], [-3.93, 9.06, 6.75], [-1.96, 7.92, 7.38], [-3.92, 6.8, 8.91], [-3.93, 9.06, 10.4], [-1.96, 7.93, 11.08], [-3.92, 9.06, 12.84], [-1.96, 7.93, 13.5], [-3.92, 6.8, 14.99], [-3.92, 9.06, 16.48], [-1.96, 7.93, 17.14], [-3.95, 9.05, 18.96], [-2.06, 7.88, 19.55], [-3.87, 6.56, 20.98], [-3.85, 9.42, 22.85], [-1.97, 8.1, 22.93], [-12.55, 0.55, 45.09], [-2.3, 8.33, 45.07], [-0.72, 2.2, 44.64], [-13.44, 4.13, 44.62], [-11.85, -1.89, 44.65], [-1.86, 5.89, 44.65], [-11.02, 3.78, 43.78], [-9.67, -1.15, 43.74], [-14.34, 3.07, 43.77], [-13.27, -1.95, 43.84], [-10.67, 1.1, 43.86], [-11.06, 6.34, 43.81], [-2.0, 10.13, 43.47], [-13.41, 1.86, 43.24], [-13.01, -1.06, 42.49], [-14.98, 3.93, 42.55], [-13.38, 6.03, 42.71], [-1.47, 3.57, 42.62], [-11.81, 1.0, 41.62], [-3.07, 8.59, 41.61], [-10.38, -2.27, 41.45], [-3.21, 4.77, 41.49], [-2.14, 1.65, 41.09], [-12.17, 4.59, 41.14], [-14.3, 3.24, 40.29], [-13.32, -1.9, 40.24], [-10.89, 3.93, 40.39], [-9.91, -1.18, 40.33], [-14.86, 5.92, 40.26], [-13.93, 0.84, 40.27], [-11.18, -0.46, 39.6], [-3.14, 6.82, 39.69], [-2.19, -0.3, 39.22], [-11.4, 2.85, 39.26], [-12.66, 6.13, 39.03], [-2.24, 3.44, 39.04], [-12.56, 0.88, 38.15], [-2.38, 8.67, 38.14], [-0.46, 2.22, 37.97], [-13.81, 4.16, 37.93], [-12.07, -2.72, 37.58], [-1.48, 5.29, 37.5], [-10.92, 3.8, 36.82], [-9.94, -1.3, 36.86], [-14.33, 3.08, 36.81], [-13.34, -2.01, 36.87], [-10.34, 1.12, 36.85], [-11.32, 6.21, 36.83], [-0.49, 0.19, 36.18], [-13.05, 2.38, 36.1], [-12.83, -0.93, 35.75], [-1.44, 7.32, 35.7], [-13.54, 5.98, 35.52], [-1.4, 3.57, 35.53], [-11.68, 1.03, 34.64], [-3.22, 8.54, 34.63], [-10.42, -2.25, 34.41], [-3.17, 4.8, 34.46], [-2.16, 1.72, 33.99], [-12.17, 4.64, 34.07], [-14.3, 3.22, 33.35], [-13.31, -1.88, 33.31], [-10.89, 3.93, 33.36], [-9.91, -1.17, 33.3], [-14.88, 5.9, 33.32], [-13.9, 0.8, 33.34], [-11.18, -0.46, 32.58], [-3.14, 6.82, 32.67], [-2.19, -0.3, 32.19], [-11.4, 2.85, 32.24], [-12.66, 6.13, 32.01], [-2.24, 3.44, 32.02], [-12.56, 0.88, 31.13], [-2.38, 8.67, 31.12], [-0.46, 2.22, 30.95], [-13.81, 4.16, 30.9], [-12.07, -2.72, 30.56], [-1.48, 5.29, 30.48], [-10.89, 3.83, 29.78], [-9.94, -1.35, 29.84], [-14.32, 3.08, 29.79], [-13.35, -2.03, 29.86], [-10.34, 1.06, 29.81], [-11.32, 6.21, 29.83], [-0.54, 0.18, 29.24], [-12.99, 2.43, 29.13], [-12.84, -0.99, 28.71], [-1.45, 7.25, 28.65], [-13.49, 5.97, 28.58], [-1.48, 3.45, 28.52], [-11.8, 1.01, 27.63], [-3.05, 8.72, 27.51], [-10.4, -2.29, 27.3], [-3.45, 4.38, 27.07], [-1.8, 1.59, 26.74], [-12.1, 4.7, 27.13], [-14.2, 3.18, 26.33], [-13.08, -1.82, 26.25], [-10.93, 3.93, 26.33], [-9.85, -1.19, 26.22], [-14.68, 5.98, 26.43], [-14.0, 0.8, 26.6], [-11.06, -0.28, 25.64], [-2.72, 6.12, 25.25], [-4.15, 9.61, 25.21], [-11.62, 2.82, 25.33], [-12.66, 6.22, 25.2], [-2.0, 3.56, 25.14], [-5.68, 2.25, 45.09], [-9.17, 6.63, 45.07], [-7.59, 0.5, 44.64], [-6.58, 5.83, 44.62], [-4.99, -0.19, 44.65], [-8.73, 4.19, 44.65], [-4.16, 5.48, 43.78], [-2.8, 0.55, 43.74], [-7.48, 4.77, 43.77], [-6.4, -0.25, 43.84], [-3.8, 2.8, 43.86], [-4.19, 8.04, 43.81], [-8.87, 8.43, 43.47], [-6.54, 3.56, 43.24], [-6.15, 0.64, 42.49], [-8.11, 5.63, 42.55], [-6.51, 7.73, 42.71], [-8.34, 1.87, 42.62], [-4.94, 2.7, 41.62], [-9.94, 6.89, 41.61], [-3.52, -0.57, 41.45], [-10.07, 3.07, 41.49], [-9.01, -0.05, 41.09], [-5.3, 6.29, 41.14], [-7.43, 4.94, 40.29], [-6.45, -0.2, 40.24], [-4.03, 5.62, 40.39], [-3.05, 0.51, 40.33], [-8.0, 7.62, 40.26], [-7.06, 2.54, 40.27], [-4.31, 1.24, 39.6], [-10.01, 5.12, 39.69], [-9.06, -2.0, 39.22], [-4.53, 4.55, 39.26], [-5.79, 7.83, 39.03], [-9.1, 1.74, 39.04], [-5.69, 2.58, 38.15], [-9.24, 6.97, 38.14], [-7.32, 0.52, 37.97], [-6.95, 5.86, 37.93], [-5.2, -1.02, 37.58], [-8.34, 3.59, 37.5], [-4.05, 5.5, 36.82], [-3.07, 0.4, 36.86], [-7.46, 4.78, 36.81], [-6.48, -0.32, 36.87], [-3.47, 2.82, 36.85], [-4.45, 7.91, 36.83], [-7.36, -1.5, 36.18], [-6.18, 4.08, 36.1], [-5.96, 0.77, 35.75], [-8.3, 5.62, 35.7], [-6.67, 7.68, 35.52], [-8.26, 1.88, 35.53], [-4.81, 2.73, 34.64], [-10.08, 6.84, 34.63], [-3.55, -0.55, 34.41], [-10.04, 3.1, 34.46], [-9.02, 0.02, 33.99], [-5.3, 6.34, 34.07], [-7.43, 4.92, 33.35], [-6.44, -0.18, 33.31], [-4.02, 5.63, 33.36], [-3.04, 0.53, 33.3], [-8.01, 7.6, 33.32], [-7.03, 2.5, 33.34], [-4.31, 1.24, 32.58], [-10.01, 5.12, 32.67], [-9.06, -2.0, 32.19], [-4.53, 4.55, 32.24], [-5.79, 7.83, 32.01], [-9.1, 1.74, 32.02], [-5.69, 2.58, 31.13], [-9.24, 6.97, 31.12], [-7.32, 0.52, 30.95], [-6.95, 5.86, 30.9], [-5.2, -1.02, 30.56], [-8.34, 3.59, 30.48], [-4.0, 5.56, 29.65], [-3.08, 0.35, 29.87], [-7.45, 4.78, 29.77], [-6.51, -0.36, 29.86], [-3.5, 2.75, 29.78], [-4.48, 7.95, 29.9], [-7.43, -1.56, 29.28], [-6.15, 4.11, 29.06], [-6.03, 0.68, 28.7], [-8.29, 5.61, 28.65], [-6.57, 7.69, 28.57], [-8.3, 1.77, 28.59], [-4.93, 2.58, 27.6], [-9.94, 6.94, 27.5], [-3.56, -0.34, 27.36], [-10.04, 3.05, 27.39], [-8.77, -0.18, 26.92], [-4.51, 6.76, 27.26], [-7.55, 4.68, 26.16], [-6.35, 0.01, 26.08], [-3.98, 5.64, 26.18], [-2.89, 0.55, 26.15], [-7.9, 7.74, 26.42], [-7.19, 2.34, 26.41], [-4.09, 1.4, 25.42], [-10.01, 5.02, 25.54], [-9.15, -2.01, 24.99], [-5.33, 5.39, 25.26], [-5.83, 7.85, 25.44], [-9.32, 1.66, 25.39]], "relaxed_positions_A": [[-11.77, 2.26, 6.75], [-9.81, 1.13, 7.38], [-11.77, 0.01, 8.91], [-11.78, 2.26, 10.4], [-9.81, 1.13, 11.08], [-11.77, 2.27, 12.84], [-9.81, 1.13, 13.5], [-11.77, 0.0, 14.99], [-11.77, 2.27, 16.48], [-9.81, 1.13, 17.14], [-11.71, 2.31, 18.92], [-9.81, 1.12, 19.62], [-11.83, -0.05, 21.1], [-11.95, 2.38, 22.89], [-9.84, 1.18, 23.11], [-13.74, 5.66, 6.75], [-11.78, 4.53, 7.38], [-13.73, 3.4, 8.91], [-13.74, 5.66, 10.4], [-11.77, 4.53, 11.08], [-13.73, 5.66, 12.84], [-11.77, 4.53, 13.5], [-13.73, 3.4, 14.99], [-13.73, 5.66, 16.48], [-11.77, 4.53, 17.14], [-13.8, 5.63, 19.05], [-11.75, 4.53, 19.6], [-13.66, 3.29, 21.13], [-13.84, 5.75, 22.11], [-12.01, 4.79, 23.21], [-7.85, 2.26, 6.75], [-5.89, 1.13, 7.38], [-7.85, 0.01, 8.91], [-7.85, 2.26, 10.4], [-5.88, 1.13, 11.08], [-7.85, 2.27, 12.84], [-5.89, 1.13, 13.5], [-7.85, 0.0, 14.99], [-7.85, 2.27, 16.48], [-5.89, 1.13, 17.14], [-7.87, 2.28, 18.95], [-5.89, 1.13, 19.56], [-7.85, 0.14, 20.96], [-7.82, 2.18, 22.4], [-6.27, 0.68, 23.5], [-9.81, 5.66, 6.75], [-7.85, 4.53, 7.38], [-9.81, 3.4, 8.91], [-9.81, 5.66, 10.4], [-7.85, 4.53, 11.08], [-9.81, 5.66, 12.84], [-7.85, 4.53, 13.5], [-9.81, 3.4, 14.99], [-9.81, 5.66, 16.48], [-7.85, 4.53, 17.14], [-9.83, 5.7, 18.94], [-7.86, 4.58, 19.6], [-9.77, 3.62, 21.25], [-9.72, 5.48, 22.88], [-7.76, 4.33, 23.58], [-9.81, -1.14, 6.75], [-9.81, 7.92, 7.38], [-11.77, 6.8, 8.91], [-9.81, -1.13, 10.4], [-9.81, 7.93, 11.08], [-9.81, -1.13, 12.84], [-9.81, 7.93, 13.5], [-11.77, 6.8, 14.99], [-9.81, -1.13, 16.48], [-9.81, 7.93, 17.14], [-9.8, -1.08, 18.89], [-9.93, 7.93, 19.69], [-12.01, 6.98, 20.93], [-9.86, -1.23, 22.78], [-9.79, 7.77, 22.46], [-3.93, 2.26, 6.75], [-1.96, 1.13, 7.38], [-3.92, 0.01, 8.91], [-3.93, 2.26, 10.4], [-1.96, 1.13, 11.08], [-3.92, 2.27, 12.84], [-1.96, 1.13, 13.5], [-3.92, 0.0, 14.99], [-3.92, 2.27, 16.48], [-1.96, 1.13, 17.14], [-3.94, 2.25, 18.9], [-1.96, 1.2, 19.6], [-3.93, 0.21, 21.33], [-4.18, 2.01, 22.97], [-1.87, 1.56, 23.37], [-5.89, 5.66, 6.75], [-3.93, 4.53, 7.38], [-5.88, 3.4, 8.91], [-5.89, 5.66, 10.4], [-3.92, 4.53, 11.08], [-5.89, 5.66, 12.84], [-3.92, 4.53, 13.5], [-5.89, 3.4, 14.99], [-5.89, 5.66, 16.48], [-3.92, 4.53, 17.14], [-5.85, 5.59, 18.89], [-3.85, 4.48, 19.63], [-5.95, 3.22, 21.25], [-5.8, 5.47, 22.72], [-3.76, 4.26, 23.06], [-5.89, -1.14, 6.75], [-5.89, 7.92, 7.38], [-7.85, 6.8, 8.91], [-5.89, -1.13, 10.4], [-5.88, 7.93, 11.08], [-5.89, -1.13, 12.84], [-5.89, 7.93, 13.5], [-7.85, 6.8, 14.99], [-5.89, -1.13, 16.48], [-5.89, 7.93, 17.14], [-5.85, -1.22, 19.18], [-5.81, 7.76, 19.64], [-7.55, 6.43, 21.18], [-5.87, -1.26, 22.27], [-5.85, 7.93, 23.1], [-13.74, -1.14, 6.75], [-11.78, -2.27, 7.38], [-13.73, -3.39, 8.91], [-13.74, -1.13, 10.4], [-11.77, -2.26, 11.08], [-13.73, -1.13, 12.84], [-11.77, -2.27, 13.5], [0.0, 0.0, 14.99], [-13.73, -1.13, 16.48], [-11.77, -2.27, 17.14], [-13.74, -1.11, 18.84], [-11.78, -2.19, 19.51], [-0.11, 0.28, 21.11], [-13.68, -1.01, 22.42], [-11.84, -2.44, 23.41], [-1.96, 5.66, 6.75], [-13.74, 1.13, 7.38], [-1.96, 3.4, 8.91], [-1.96, 5.66, 10.4], [-13.73, 1.13, 11.08], [-1.96, 5.66, 12.84], [-13.73, 1.13, 13.5], [-1.96, 3.4, 14.99], [-1.96, 5.66, 16.48], [-13.73, 1.13, 17.14], [-1.97, 5.7, 18.89], [-13.73, 1.17, 19.57], [-1.74, 3.46, 20.86], [-2.06, 5.78, 22.57], [-13.92, 1.19, 23.41], [-3.93, 9.06, 6.75], [-1.96, 7.92, 7.38], [-3.92, 6.8, 8.91], [-3.93, 9.06, 10.4], [-1.96, 7.93, 11.08], [-3.92, 9.06, 12.84], [-1.96, 7.93, 13.5], [-3.92, 6.8, 14.99], [-3.92, 9.06, 16.48], [-1.96, 7.93, 17.14], [-3.95, 9.05, 18.98], [-2.05, 7.89, 19.57], [-3.94, 6.57, 20.98], [-3.88, 9.38, 22.82], [-2.01, 8.07, 22.81], [-12.53, 0.55, 45.1], [-2.29, 8.34, 45.08], [-0.71, 2.21, 44.65], [-13.43, 4.14, 44.63], [-11.84, -1.88, 44.66], [-1.85, 5.9, 44.66], [-11.01, 3.79, 43.79], [-9.66, -1.14, 43.75], [-14.33, 3.07, 43.78], [-13.25, -1.94, 43.85], [-10.65, 1.11, 43.87], [-11.04, 6.35, 43.82], [-1.98, 10.14, 43.48], [-13.4, 1.87, 43.25], [-13.0, -1.06, 42.5], [-14.97, 3.94, 42.56], [-13.37, 6.04, 42.72], [-1.45, 3.58, 42.63], [-11.79, 1.0, 41.63], [-3.06, 8.59, 41.62], [-10.37, -2.27, 41.46], [-3.19, 4.78, 41.5], [-2.13, 1.66, 41.1], [-12.16, 4.6, 41.15], [-14.28, 3.25, 40.3], [-13.3, -1.89, 40.25], [-10.88, 3.93, 40.4], [-9.9, -1.18, 40.34], [-14.85, 5.92, 40.27], [-13.91, 0.84, 40.29], [-11.16, -0.45, 39.62], [-3.13, 6.83, 39.7], [-2.18, -0.29, 39.23], [-11.39, 2.86, 39.27], [-12.64, 6.14, 39.04], [-2.22, 3.44, 39.05], [-12.54, 0.89, 38.16], [-2.36, 8.68, 38.16], [-0.44, 2.22, 37.98], [-13.8, 4.17, 37.94], [-12.05, -2.71, 37.59], [-1.46, 5.3, 37.51], [-10.9, 3.8, 36.83], [-9.92, -1.29, 36.87], [-14.31, 3.09, 36.82], [-13.33, -2.01, 36.88], [-10.32, 1.13, 36.86], [-11.3, 6.22, 36.84], [-0.48, 0.2, 36.19], [-13.03, 2.38, 36.11], [-12.82, -0.92, 35.76], [-1.42, 7.32, 35.72], [-13.52, 5.99, 35.54], [-1.38, 3.58, 35.54], [-11.66, 1.04, 34.65], [-3.2, 8.54, 34.64], [-10.41, -2.24, 34.42], [-3.16, 4.81, 34.47], [-2.14, 1.73, 34.0], [-12.15, 4.64, 34.08], [-14.28, 3.23, 33.36], [-13.29, -1.87, 33.32], [-10.87, 3.94, 33.37], [-9.89, -1.16, 33.31], [-14.86, 5.9, 33.33], [-13.88, 0.81, 33.35], [-11.16, -0.45, 32.59], [-3.13, 6.83, 32.68], [-2.18, -0.29, 32.21], [-11.39, 2.86, 32.25], [-12.64, 6.14, 32.02], [-2.22, 3.44, 32.03], [-12.54, 0.89, 31.14], [-2.36, 8.68, 31.13], [-0.44, 2.22, 30.96], [-13.8, 4.17, 30.92], [-12.05, -2.71, 30.57], [-1.46, 5.3, 30.49], [-10.87, 3.83, 29.78], [-9.93, -1.35, 29.85], [-14.3, 3.09, 29.8], [-13.33, -2.02, 29.87], [-10.33, 1.08, 29.82], [-11.31, 6.23, 29.84], [-0.52, 0.2, 29.24], [-12.98, 2.44, 29.13], [-12.8, -0.98, 28.73], [-1.44, 7.26, 28.66], [-13.47, 5.97, 28.59], [-1.47, 3.44, 28.53], [-11.78, 1.03, 27.64], [-3.03, 8.73, 27.51], [-10.39, -2.29, 27.3], [-3.43, 4.38, 27.07], [-1.76, 1.59, 26.74], [-12.08, 4.68, 27.14], [-14.18, 3.18, 26.36], [-13.05, -1.81, 26.29], [-10.91, 3.93, 26.34], [-9.84, -1.17, 26.24], [-14.65, 5.97, 26.42], [-13.99, 0.8, 26.61], [-11.05, -0.28, 25.65], [-2.7, 6.11, 25.25], [-4.15, 9.6, 25.19], [-11.58, 2.81, 25.34], [-12.61, 6.23, 25.22], [-1.99, 3.56, 25.16], [-5.66, 2.25, 45.1], [-9.15, 6.64, 45.08], [-7.58, 0.51, 44.65], [-6.56, 5.84, 44.63], [-4.97, -0.19, 44.66], [-8.71, 4.2, 44.66], [-4.14, 5.49, 43.79], [-2.79, 0.56, 43.75], [-7.46, 4.77, 43.78], [-6.39, -0.24, 43.85], [-3.78, 2.81, 43.87], [-4.17, 8.05, 43.82], [-8.85, 8.44, 43.48], [-6.53, 3.57, 43.25], [-6.13, 0.64, 42.5], [-8.1, 5.64, 42.56], [-6.5, 7.74, 42.72], [-8.32, 1.88, 42.63], [-4.92, 2.7, 41.63], [-9.92, 6.89, 41.62], [-3.5, -0.57, 41.46], [-10.06, 3.08, 41.5], [-9.0, -0.04, 41.1], [-5.29, 6.3, 41.15], [-7.41, 4.95, 40.3], [-6.43, -0.19, 40.25], [-4.01, 5.63, 40.4], [-3.03, 0.52, 40.34], [-7.98, 7.62, 40.27], [-7.05, 2.54, 40.29], [-4.3, 1.25, 39.62], [-9.99, 5.13, 39.7], [-9.04, -1.99, 39.23], [-4.52, 4.56, 39.27], [-5.77, 7.84, 39.04], [-9.09, 1.75, 39.05], [-5.67, 2.59, 38.16], [-9.23, 6.98, 38.16], [-7.31, 0.52, 37.98], [-6.93, 5.87, 37.94], [-5.18, -1.01, 37.59], [-8.33, 3.6, 37.51], [-4.04, 5.5, 36.83], [-3.05, 0.41, 36.87], [-7.44, 4.79, 36.82], [-6.46, -0.31, 36.88], [-3.45, 2.82, 36.86], [-4.44, 7.92, 36.84], [-7.34, -1.5, 36.19], [-6.17, 4.08, 36.11], [-5.95, 0.78, 35.76], [-8.29, 5.62, 35.72], [-6.65, 7.69, 35.54], [-8.25, 1.88, 35.54], [-4.79, 2.74, 34.65], [-10.07, 6.84, 34.64], [-3.54, -0.54, 34.42], [-10.02, 3.11, 34.47], [-9.01, 0.03, 34.0], [-5.28, 6.34, 34.08], [-7.41, 4.93, 33.36], [-6.43, -0.17, 33.32], [-4.01, 5.64, 33.37], [-3.02, 0.54, 33.31], [-7.99, 7.6, 33.33], [-7.01, 2.51, 33.35], [-4.3, 1.25, 32.59], [-9.99, 5.13, 32.68], [-9.04, -1.99, 32.21], [-4.52, 4.56, 32.25], [-5.77, 7.84, 32.02], [-9.09, 1.75, 32.03], [-5.67, 2.59, 31.14], [-9.23, 6.98, 31.13], [-7.31, 0.52, 30.96], [-6.93, 5.87, 30.92], [-5.18, -1.01, 30.57], [-8.33, 3.6, 30.49], [-3.98, 5.57, 29.65], [-3.07, 0.34, 29.89], [-7.43, 4.79, 29.78], [-6.49, -0.35, 29.87], [-3.49, 2.76, 29.79], [-4.46, 7.96, 29.9], [-7.41, -1.55, 29.28], [-6.13, 4.13, 29.06], [-6.01, 0.68, 28.71], [-8.28, 5.62, 28.66], [-6.55, 7.69, 28.59], [-8.28, 1.78, 28.61], [-4.91, 2.58, 27.62], [-9.91, 6.96, 27.51], [-3.55, -0.33, 27.36], [-10.0, 3.06, 27.38], [-8.77, -0.16, 26.96], [-4.49, 6.77, 27.26], [-7.55, 4.68, 26.17], [-6.32, 0.02, 26.13], [-3.97, 5.65, 26.19], [-2.87, 0.56, 26.14], [-7.87, 7.77, 26.47], [-7.17, 2.35, 26.43], [-4.06, 1.42, 25.41], [-10.02, 5.04, 25.54], [-9.12, -1.98, 25.01], [-5.32, 5.39, 25.26], [-5.82, 7.85, 25.46], [-9.28, 1.66, 25.4]], "largest_force_eV_per_A": 0.037}, "run_times": ["structure search with the learned potential PET-MAD and D3 (381 atoms): 1,528 s on 16 vCPUs (AMD EPYC).", "r²SCAN+rVV10 potentials and edges of a bulk crystal in our DFT code, 2 runs (5 to 36 atoms): 6 to 10 s each on 16 vCPUs (AMD EPYC).", "HSE06 band edges of a bulk crystal in our DFT code (5 atoms): 7 s on 16 vCPUs (AMD EPYC).", "HSE06 band edges of a bulk crystal in our DFT code (36 atoms): 8 s on 60 vCPUs (AMD EPYC).", "r²SCAN+rVV10 relaxation of a slab in our DFT code, 3 runs (381 atoms): 1,490 to 3,166 s each on 60 vCPUs (Intel Xeon).", "r²SCAN+rVV10 single point of a slab in our DFT code, 3 runs (381 atoms): 261 to 325 s each on 60 vCPUs (AMD EPYC, Intel Xeon).", "r²SCAN+rVV10 relaxation of a slab in our DFT code, 4 runs (165 to 216 atoms): 74 to 425 s each on 16 vCPUs (AMD EPYC, Intel Xeon).", "r²SCAN+rVV10 single point of a slab in our DFT code, 4 runs (165 to 216 atoms): 90 to 189 s each on 16 vCPUs (AMD EPYC, Intel Xeon)."]}